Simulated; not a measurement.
{"material": "Fm-3m NdSe(100) on Fm-3m Rb₂O(100)", "family": "metals on semiconductors and insulators", "design": {"substrate": "Rb2O", "film": "NdSe", "fit": 1}, "method": "One abrupt interface between two stoichiometric slabs in vacuum, at 0 K, with the film strained to the substrate. Indices are on the axes of each space group's standard setting. Each crystal was relaxed beforehand in r²SCAN+rVV10 in VASP. The learned potential PET-MAD ranked its faces and endings, and with D3 chose the arrangement, and but for magnetic metals and some other magnets set the film's thinning and inner displacements and each slab's far face, which DFT holds as they are. r²SCAN+rVV10 in our DFT code (PAW, 480 eV, dipole correction) relaxed up to 6 Å on each side of the interface, and the same atoms of each slab alone, for up to three pairs of endings. The values are those of the pair with the highest work of separation less the cost of its two cuts, which is the potential's less what the bare slabs gain in DFT. Band edges are those of the unstrained bulk crystals in HSE06, plus any spin–orbit shift from r²SCAN in VASP, lined up by the atoms' potentials in each slab's middle, and followed to the interface along any field there.", "check_against_measurements": {"summary": "The barriers were compared with published measurements on 249 pairs, whatever face was measured and with a pair's two barriers related by its measured gap, and were 0.45 eV off for electrons and 0.53 for holes (root mean square), with the largest misses on wide gaps. Their differences between two substrates under one metal beat predicting none, though for electrons only narrowly without the gaps of over 5 eV, but those between two metals on one substrate didn't: they were 0.44 eV off against 0.38, though 70% of those measured at 0.2 eV or more had the right sign. The works were compared with those of 62 pairs, mostly from liquid drops on ceramics or glass and then raised by 28% (the median by which the solid metals' calculated surface energies exceed their liquids' measured surface tensions), and were 0.76 J/m² too high on average, most of all on nitrides, SiC and diamond, and their differences were worse than predicting none (1.04 against 0.54 J/m²). The dipole is unchecked. Where two metals' barriers were calculated to differ by 0.65 eV or more, the measured difference was typically a third of that, so a ranking of metals is the calculation's, and may not hold in real contacts. The 25 electron barriers that were calculated at 0.6 eV or less, with 1.5 eV or more for holes, were 0.5 eV too low on average. About a fifth of the library was added after this comparison: most of its magnets, ordered alloys and semimetals, every crystal of over 24 atoms, and those with Pr, Nd or a noble gas. Eleven electron barriers with those metals, seven of them Cr's, were then 0.77 eV off, or 0.43 without Cr on BN, which was 2.2 eV too low. Three more were stopped unfinished.", "properties": {"electron barrier": {"bar": "missed, with an error in a change of substrate of 0.63 eV, against a bar of 0.40 and 1.31 for predicting no change", "least_change_taken_as_resolved": "0.65 eV"}, "hole barrier": {"bar": "missed, with an error in a change of substrate of 0.80 eV, against a bar of 0.40 and 1.71 for predicting no change", "least_change_taken_as_resolved": "0.8 eV"}}, "failed": {"a barrier's change between two metals on one substrate": "an error of 0.44 eV, against a bar of 0.40 and 0.38 for predicting no change", "work of separation": "an error in a change of 1.04 J/m², against a bar of 0.45 and 0.54 for predicting no change"}}, "warnings": ["The 4f electrons of Nd are held in the core, as for a trivalent atom, by pslibrary's PAW files with an added f projector that was set by agreement with VASP.", "Nothing tests how far the two crystals would react in time, or whether this interface could be grown. Other faces, endings or oxygen contents can give very different values."], "caution": "Some of these results are doubtful; see the notes after them.", "substrate": {"formula": "Rb2O", "space_group": "Fm-3m", "lattice_lengths_A": [6.706, 6.706, 6.706], "face": "(100)", "cells_in_the_ending": 1, "outer_planes_before_relaxing": "Rb, O at 1.7 Å (the cut goes through a plane of Rb₂, and leaves it partly filled, with Rb)", "on_the_relaxed_bare_face": "each element's outermost atom lies at a depth of 0.0 Å for Rb and 1.4 Å for O", "hse06_gap_eV": 2.75, "r2scan_rvv10_gap_without_spin_orbit_coupling_eV": 1.77, "spin_orbit_coupling_included": true, "bare_ionisation_energy_eV": 2.18, "bare_electron_affinity_eV": -0.57}, "film": {"formula": "NdSe", "space_group": "Fm-3m", "lattice_lengths_A": [5.956, 5.956, 5.956], "face": "(100)", "cells_in_the_ending": 1, "outer_planes_before_relaxing": "NdSe, NdSe at 3.0 Å", "on_the_relaxed_bare_face": "each element's outermost atom lies at a depth of 0.0 Å for Se and 0.4 Å for Nd", "note": "The lattice lengths are the unstrained crystal's, and the bare levels the strained film's.", "bare_work_function_eV": 2.5}, "fit": "5 cells of NdSe(100) on 4 of Rb₂O(100), with [031] along [011], in 89.9 Å² and 112 atoms; the film is strained by +0.7% and +0.7% in the plane and +0.1% along its normal", "values": {"electron_barrier_eV": 2.07, "hole_barrier_eV": 0.67, "work_of_separation_J_per_m2": 0.26, "shortest_distance_across_A": 3.48, "interface_dipole_eV": 1.0}, "standard_errors": {"electron_barrier_eV": 0.2, "hole_barrier_eV": 0.2, "interface_dipole_eV": 0.2}, "definitions": {"electron_barrier_eV": "The substrate's conduction edge less the Fermi level.", "hole_barrier_eV": "The Fermi level less the substrate's valence edge.", "work_of_separation_J_per_m2": "The energy to part the interface into two relaxed slabs, with the film still strained.", "shortest_distance_across_A": "The shortest distance between an atom of the substrate and one of the film.", "interface_dipole_eV": "How far joining raises the film's levels against the substrate's, from where a common vacuum level puts them.", "standard_errors": "Rough allowances for tied endings, a field in a slab, charge in r²SCAN's bands or a semimetal's gap on the k-mesh. They aren't statistical, and leave out the method's own error."}, "search": ["the learned potential PET-MAD, with D3's dispersion, relaxed 32 placings, and has a work of separation of 0.25 J/m² for this one", "Rb₂O ends, before relaxing and in one cell of its face, in Rb, O at 1.7 Å (the cut goes through a plane of Rb₂, and leaves it partly filled, with Rb)", "NdSe ends, before relaxing and in one cell of its face, in NdSe, NdSe at 3.0 Å", "the potential has no spin, and was given La in place of Nd"], "other_endings": [], "bonding": "shortest distance across 3.48 Å (Se–Rb, the film's atom first); contacts within 1.17 times their covalent radii and 0.7 Å of both atoms' shortest: Se–Rb 5.6 per nm² at 3.48–3.93 Å, Nd–Rb 4.4 per nm² at 3.92–4.58 Å", "structure": {"cell_A": [[9.483, 0.0, 0.0], [0.0, 9.483, 0.0], [0.0, 0.0, 46.08]], "symbols": "Rb O Rb Rb O Rb Rb O Rb Rb O Rb Rb O Rb Rb O Rb Rb O Rb Rb O Rb Rb O Rb Rb O Rb Rb O Rb Rb O Rb Rb O Rb Rb O Rb Rb O Rb Rb O Rb Rb O Rb Rb O Rb Rb O Rb Rb O Rb Rb O Rb Rb O Rb Rb O Rb Rb O Rb Nd Se Nd Se Nd Se Nd Se Nd Se Nd Se Nd Se Nd Se Nd Se Nd Se Nd Se Nd Se Nd Se Nd Se Nd Se Nd Se Nd Se Nd Se Nd Se Nd Se", "substrate_atoms": 72, "positions_from_the_learned_potential_A": [[2.39, 0.02, 6.86], [2.36, 2.38, 8.33], [9.48, 2.37, 9.71], [2.37, 0.0, 10.16], [9.48, 0.0, 11.7], [2.37, -0.0, 13.35], [-0.0, 2.37, 13.35], [2.37, 2.37, 15.02], [-0.0, 2.37, 16.7], [2.37, -0.0, 16.7], [0.0, 0.0, 18.38], [2.37, -0.0, 20.05], [0.0, 2.37, 20.05], [2.36, 2.37, 21.69], [9.47, 2.39, 23.24], [2.38, 9.46, 23.78], [9.44, 0.35, 25.07], [0.42, 2.83, 26.48], [2.39, 4.76, 6.86], [2.36, 7.13, 8.33], [9.48, 7.12, 9.71], [2.37, 4.75, 10.16], [9.48, 4.74, 11.7], [2.37, 4.74, 13.35], [-0.0, 7.11, 13.35], [2.37, 7.11, 15.02], [-0.0, 7.11, 16.7], [2.37, 4.74, 16.7], [-0.0, 4.74, 18.38], [2.37, 4.74, 20.05], [0.0, 7.11, 20.05], [2.37, 7.11, 21.68], [0.02, 7.12, 23.23], [2.41, 4.74, 23.7], [0.05, 5.09, 25.06], [9.4, 7.61, 26.53], [7.13, 0.02, 6.86], [7.11, 2.38, 8.33], [4.74, 2.37, 9.71], [7.11, 0.0, 10.16], [4.74, 0.0, 11.7], [7.11, -0.0, 13.35], [4.74, 2.37, 13.35], [7.11, 2.37, 15.02], [4.74, 2.37, 16.7], [7.11, -0.0, 16.7], [4.74, -0.0, 18.38], [7.11, -0.0, 20.05], [4.74, 2.37, 20.05], [7.1, 2.35, 21.69], [4.73, 2.31, 23.23], [7.13, 9.44, 23.65], [4.78, 9.06, 25.04], [5.24, 1.8, 26.44], [7.13, 4.76, 6.86], [7.11, 7.13, 8.33], [4.74, 7.12, 9.71], [7.11, 4.75, 10.16], [4.74, 4.74, 11.7], [7.11, 4.74, 13.35], [4.74, 7.11, 13.35], [7.11, 7.11, 15.02], [4.74, 7.11, 16.7], [7.11, 4.74, 16.7], [4.74, 4.74, 18.38], [7.11, 4.74, 20.05], [4.74, 7.11, 20.05], [7.12, 7.11, 21.66], [4.77, 7.04, 23.23], [7.15, 4.71, 23.77], [4.77, 4.35, 25.06], [4.72, 6.53, 26.54], [3.1, 4.98, 38.91], [4.04, 7.83, 39.22], [4.04, 7.82, 36.05], [3.09, 4.98, 36.0], [3.1, 4.99, 32.94], [4.04, 7.83, 33.06], [4.04, 7.85, 30.15], [3.1, 4.99, 29.72], [4.99, 1.19, 38.91], [5.94, 4.04, 39.22], [5.94, 4.03, 36.05], [4.99, 1.19, 36.0], [4.99, 1.2, 32.97], [5.94, 4.04, 33.04], [5.94, 4.07, 30.13], [5.0, 1.21, 29.83], [8.79, 3.09, 38.91], [0.25, 5.93, 39.22], [0.25, 5.93, 36.05], [8.78, 3.08, 36.0], [8.79, 3.09, 32.96], [0.25, 5.94, 33.05], [0.26, 5.92, 30.14], [8.77, 3.09, 29.79], [1.2, 8.78, 38.91], [2.15, 2.14, 39.22], [2.15, 2.13, 36.05], [1.2, 8.77, 36.0], [1.2, 8.78, 32.95], [2.15, 2.15, 33.07], [2.15, 2.14, 30.18], [1.2, 8.78, 29.76], [6.89, 6.88, 38.91], [7.84, 0.24, 39.22], [7.84, 0.24, 36.05], [6.89, 6.88, 36.0], [6.89, 6.88, 32.94], [7.84, 0.24, 33.04], [7.85, 0.24, 30.13], [6.9, 6.9, 29.72]], "relaxed_positions_A": [[2.39, 0.02, 6.86], [2.36, 2.38, 8.33], [9.48, 2.37, 9.71], [2.37, 0.0, 10.16], [9.48, 0.0, 11.7], [2.37, 0.0, 13.35], [0.0, 2.37, 13.35], [2.37, 2.37, 15.02], [0.0, 2.37, 16.7], [2.37, 0.0, 16.7], [0.0, 0.0, 18.38], [2.37, 0.0, 20.05], [0.0, 2.37, 20.05], [2.37, 2.37, 21.71], [9.47, 2.38, 23.24], [2.38, 9.46, 23.74], [9.45, 0.28, 25.03], [0.35, 2.79, 26.49], [2.39, 4.76, 6.86], [2.36, 7.13, 8.33], [9.48, 7.12, 9.71], [2.37, 4.75, 10.16], [9.48, 4.74, 11.7], [2.37, 4.74, 13.35], [0.0, 7.11, 13.35], [2.37, 7.11, 15.02], [0.0, 7.11, 16.7], [2.37, 4.74, 16.7], [0.0, 4.74, 18.38], [2.37, 4.74, 20.05], [0.0, 7.11, 20.05], [2.38, 7.1, 21.7], [0.03, 7.13, 23.25], [2.4, 4.72, 23.67], [0.05, 5.02, 25.04], [9.41, 7.57, 26.54], [7.13, 0.02, 6.86], [7.11, 2.38, 8.33], [4.74, 2.37, 9.71], [7.11, 0.0, 10.16], [4.74, 0.0, 11.7], [7.11, 0.0, 13.35], [4.74, 2.37, 13.35], [7.11, 2.37, 15.02], [4.74, 2.37, 16.7], [7.11, 0.0, 16.7], [4.74, 0.0, 18.38], [7.11, 0.0, 20.05], [4.74, 2.37, 20.05], [7.11, 2.36, 21.7], [4.73, 2.31, 23.24], [7.12, 9.44, 23.63], [4.77, 9.13, 25.03], [5.19, 1.86, 26.46], [7.13, 4.76, 6.86], [7.11, 7.13, 8.33], [4.74, 7.12, 9.71], [7.11, 4.75, 10.16], [4.74, 4.74, 11.7], [7.11, 4.74, 13.35], [4.74, 7.11, 13.35], [7.11, 7.11, 15.02], [4.74, 7.11, 16.7], [7.11, 4.74, 16.7], [4.74, 4.74, 18.38], [7.11, 4.74, 20.05], [4.74, 7.11, 20.05], [7.13, 7.11, 21.7], [4.77, 7.04, 23.25], [7.15, 4.72, 23.71], [4.79, 4.42, 25.03], [4.68, 6.57, 26.55], [3.1, 4.99, 38.84], [4.05, 7.84, 39.15], [4.05, 7.84, 35.97], [3.1, 4.99, 35.93], [3.1, 5.0, 32.85], [4.05, 7.84, 33.04], [4.04, 7.85, 30.2], [3.1, 5.0, 29.78], [4.99, 1.2, 38.84], [5.94, 4.05, 39.15], [5.94, 4.04, 35.97], [4.99, 1.2, 35.93], [4.99, 1.2, 32.91], [5.94, 4.04, 33.03], [5.94, 4.07, 30.18], [5.0, 1.21, 29.88], [8.79, 3.1, 38.84], [0.25, 5.94, 39.15], [0.25, 5.94, 35.97], [8.79, 3.1, 35.93], [8.79, 3.1, 32.89], [0.25, 5.94, 33.04], [0.26, 5.92, 30.18], [8.78, 3.08, 29.84], [1.2, 8.79, 38.84], [2.15, 2.15, 39.15], [2.15, 2.15, 35.97], [1.2, 8.79, 35.93], [1.2, 8.78, 32.88], [2.15, 2.15, 33.05], [2.15, 2.15, 30.21], [1.2, 8.78, 29.82], [6.89, 6.89, 38.84], [7.84, 0.25, 39.15], [7.84, 0.25, 35.97], [6.89, 6.89, 35.93], [6.89, 6.88, 32.84], [7.84, 0.25, 33.04], [7.84, 0.24, 30.18], [6.9, 6.9, 29.76]], "largest_force_eV_per_A": 0.033}, "notes_on_the_results": {"known_limit": "Against measurements of liquid metals on crystals with a gap, this method's works of separation did worse than predicting no change. They are those of ideal, clean faces, and can be many times the measured ones, above all on diamond, SiC and nitrides. Our DFT code often warns that a k-mesh, which is shifted off Γ, lacks the crystal's symmetry. For 107 bulk crystals with that warning, the HSE06 gaps were within 0.1 eV of VASP's. Its effect on the slabs is untested. ", "warnings": ["Alone, the slab of Rb₂O has states deep in its gap, as a face that isn't fully reconstructed does. Its bare levels, the dipole and the work may therefore be far from a real surface's, and so may the line-up where the crystals hardly bond.", "The Fermi level has reached r²SCAN's own valence band, whose carriers hold it back, so the barriers are less sure. The edges are read just behind the relaxed atoms."]}, "run_times": ["structure search with the learned potential PET-MAD and D3 (112 atoms): 161 s on 16 vCPUs (AMD EPYC).", "r²SCAN+rVV10 potentials and edges of a bulk crystal in our DFT code (3 atoms): 9 s on 16 vCPUs (Intel Xeon).", "HSE06 band edges of a bulk crystal in our DFT code (3 atoms): 5 s on 16 vCPUs (AMD EPYC).", "r²SCAN+rVV10 relaxation of a slab in our DFT code, 2 runs (72 to 112 atoms): 328 to 1,898 s each on 16 vCPUs (Intel Xeon).", "r²SCAN+rVV10 single point of a slab in our DFT code, 2 runs (72 to 112 atoms): 422 to 4,611 s each on 16 vCPUs (Intel Xeon).", "r²SCAN+rVV10 relaxation of a slab in our DFT code (40 atoms): 61 s on 16 vCPUs (Intel Xeon).", "r²SCAN+rVV10 single point of a slab in our DFT code (40 atoms): 64 s on 16 vCPUs (Intel Xeon)."]}